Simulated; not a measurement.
{"material": "Pnma SrHfO₃(010) on Fm-3m PbS(100)", "family": "junctions of semiconductors and insulators", "design": {"substrate": "PbS", "film": "SrHfO3", "fit": 1}, "method": "One abrupt interface between two stoichiometric slabs in vacuum, at 0 K, with the film strained to the substrate. Indices are on the axes of each space group's standard setting. Each crystal was relaxed beforehand in r²SCAN+rVV10 in VASP. The learned potential PET-MAD ranked its faces and endings, and with D3 chose the arrangement, and but for magnetic metals and some other magnets set the film's thinning and inner displacements and each slab's far face, which DFT holds as they are. r²SCAN+rVV10 in our DFT code (PAW, 480 eV, dipole correction) relaxed up to 6 Å on each side of the interface, and the same atoms of each slab alone, for up to three pairs of endings. The values are those of the pair with the highest work of separation less the cost of its two cuts, which is the potential's less what the bare slabs gain in DFT. Band edges are those of the unstrained bulk crystals in HSE06, plus any spin–orbit shift, lined up by the atoms' potentials in each slab's middle, and followed to the interface along any field there. The spin–orbit shifts of PbS are HSE06's own, on that build. They're how far the whole zone's edges move, against the mean potential, when the coupling is turned on. The spin–orbit shifts of SrHfO₃ are from r²SCAN in VASP.", "check_against_measurements": {"summary": "The valence offsets were compared with published measurements on 103 pairs, whatever face was measured, and the conduction offsets on 40, many of them derived from measured gaps. They were 0.91 and 0.93 eV off (root mean square). Half of the valence offsets were within 0.38 eV, but 19 missed by over 1 eV, and the worst by 3.9 eV. Sorted afterwards, those with a face that is said to be made neutral by a partly filled plane, or with a warning of a field, did no better than predicting no change, and those with a gap of over 6 eV were about 1.2 eV off. The work and the dipole are unchecked. About a fifth of the library was added after this comparison: most of its magnets, ordered alloys and semimetals, every crystal of over 24 atoms, and those with Pr, Nd or a noble gas.", "properties": {"valence offset": {"bar": "missed, with a mean error in a change of 0.92 eV, against a bar of 0.35 and 1.76 for predicting no change", "least_change_taken_as_resolved": "0.95 eV"}, "conduction offset": {"bar": "missed, with a mean error in a change of 0.70 eV, against a bar of 0.35 and 1.42 for predicting no change", "least_change_taken_as_resolved": "0.95 eV"}}}, "known_limit": "Our DFT code often warns that a k-mesh, which is shifted off Γ, lacks the crystal's symmetry. For 107 bulk crystals with that warning, the HSE06 gaps were within 0.1 eV of VASP's. Its effect on the slabs is untested.", "warnings": ["Nothing tests how far the two crystals would react in time, or whether this interface could be grown. Other faces, endings or oxygen contents can give very different values."], "caution": "Some of these results are doubtful; see the notes after them.", "substrate": {"formula": "PbS", "space_group": "Fm-3m", "lattice_lengths_A": [5.944, 5.944, 5.944], "face": "(100)", "cells_in_the_ending": 1, "outer_planes_before_relaxing": "PbS, PbS at 3.0 Å", "on_the_relaxed_bare_face": "each element's outermost atom lies at a depth of 0.0 Å for Pb and 0.0 Å for S", "hse06_gap_eV": 0.3, "r2scan_rvv10_gap_without_spin_orbit_coupling_eV": 0.59, "spin_orbit_coupling_included": true, "bare_ionisation_energy_eV": 4.41, "bare_electron_affinity_eV": 4.1}, "film": {"formula": "SrHfO3", "space_group": "Pnma", "lattice_lengths_A": [5.779, 8.146, 5.761], "face": "(010)", "cells_in_the_ending": 1, "outer_planes_before_relaxing": "Hf₂O₂, O₂ at 0.6 Å, Sr₂O₂ at 2.3 Å", "on_the_relaxed_bare_face": "each element's outermost atom lies at a depth of 0.0 Å for O, 0.2 Å for Hf and 2.0 Å for Sr", "note": "The lattice lengths are the unstrained crystal's, and the bare levels the strained film's.", "hse06_gap_eV": 5.74, "r2scan_rvv10_gap_without_spin_orbit_coupling_eV": 4.77, "spin_orbit_coupling_included": true, "bare_ionisation_energy_eV": 6.81, "bare_electron_affinity_eV": 1.07}, "fit": "1 cell of SrHfO₃(010) on 2 of PbS(100), with [100] along [001], in 35.3 Å² and 82 atoms; the film is strained by +3.2% and +2.9% in the plane and −1.4% along its normal", "values": {"valence_offset_eV": -2.72, "conduction_offset_eV": 2.72, "work_of_separation_J_per_m2": 1.37, "shortest_distance_across_A": 2.64, "interface_dipole_eV": -0.31, "alignment": "straddling (type I), with the lower conduction edge in PbS and the higher valence edge in PbS"}, "standard_errors": {}, "definitions": {"valence_offset_eV": "The film's valence edge less the substrate's.", "conduction_offset_eV": "The film's conduction edge less the substrate's.", "work_of_separation_J_per_m2": "The energy to part the interface into two relaxed slabs, with the film still strained.", "shortest_distance_across_A": "The shortest distance between an atom of the substrate and one of the film.", "interface_dipole_eV": "How far joining raises the film's levels against the substrate's, from where a common vacuum level puts them."}, "search": ["the learned potential PET-MAD, with D3's dispersion, relaxed 32 placings of 2 pairs of endings, and has a work of separation of 1.34 J/m² for this one", "PbS ends, before relaxing and in one cell of its face, in PbS, PbS at 3.0 Å", "SrHfO₃ ends, before relaxing and in one cell of its face, in Hf₂O₂, O₂ at 0.6 Å, Sr₂O₂ at 2.3 Å"], "other_endings": ["in the same DFT with SrHfO₃ ending in Sr₂O₂, Hf₂O₂ at 1.9 Å, O₂ at 2.3 Å, which ranks 0.27 J/m² behind: valence offset −3.40 eV, conduction offset +2.04 eV, dipole −2.20 eV and work of separation 1.10 J/m², with a bare ionisation energy of 5.61 eV for SrHfO₃ and O–Pb nearest across (its joined cell's furthest atom, of Sr, moved 0.28 Å)"], "bonding": "shortest distance across 2.64 Å (Hf–S, the film's atom first); contacts within 1.17 times their covalent radii and 0.7 Å of both atoms' shortest: Hf–S 5.7 per nm² at 2.64 Å", "structure": {"cell_A": [[4.203, 4.203, 0.0], [-4.203, 4.203, 0.0], [0.0, 0.0, 56.0]], "symbols": "Pb S Pb S Pb S Pb S Pb S Pb S Pb S Pb S Pb S Pb S Pb S Pb S Pb S Pb S Pb S Pb S Sr Sr O O O O Hf Hf O O Sr Sr O O O O Hf Hf O O Sr Sr O O O O Hf Hf O O Sr Sr O O O O Hf Hf O O Sr Sr O O O O Hf Hf O O", "substrate_atoms": 32, "positions_from_the_learned_potential_A": [[-2.1, 6.31, 7.36], [0.01, 0.01, 7.41], [-4.2, 4.2, 10.18], [-2.1, 6.3, 10.14], [2.1, 2.1, 13.29], [0.0, 0.0, 13.29], [0.0, 0.0, 16.26], [2.1, 2.1, 16.26], [2.1, 2.1, 19.24], [0.0, 0.0, 19.24], [0.0, 0.0, 22.21], [-2.1, 6.3, 22.21], [2.1, 2.11, 25.16], [-4.16, 4.17, 25.28], [-4.07, 4.16, 28.32], [2.0, 2.13, 28.01], [-2.1, 2.1, 7.36], [0.01, 4.21, 7.41], [0.0, 4.2, 10.18], [-2.1, 2.1, 10.14], [-2.1, 2.1, 13.29], [0.0, 4.2, 13.29], [-0.0, 4.2, 16.26], [-2.1, 2.1, 16.26], [2.1, 6.3, 19.24], [-0.0, 4.2, 19.24], [-0.0, 4.2, 22.21], [-2.1, 2.1, 22.21], [-2.09, 2.09, 25.16], [-0.03, 4.24, 25.28], [-0.04, 4.34, 28.34], [2.12, 6.19, 28.01], [-3.92, 4.26, 48.45], [0.06, 4.48, 48.44], [-1.96, 5.83, 48.64], [1.63, 6.45, 48.64], [-0.02, 2.37, 46.94], [2.38, 4.18, 46.95], [-2.07, 2.1, 46.69], [2.1, 2.13, 46.69], [-0.03, 6.01, 46.38], [-2.39, 4.17, 46.38], [-0.11, 8.27, 44.62], [-0.13, 4.09, 44.62], [1.85, 2.45, 44.64], [-1.76, 1.83, 44.64], [-2.33, 4.18, 42.94], [-0.02, 6.07, 42.92], [-2.12, 6.28, 42.64], [2.08, 6.28, 42.64], [2.29, 4.18, 42.35], [-0.02, 2.29, 42.37], [0.06, 0.09, 40.64], [0.09, 4.26, 40.64], [-1.9, 5.91, 40.64], [1.73, 6.53, 40.64], [-0.02, 2.29, 38.9], [2.29, 4.18, 38.92], [2.08, 6.28, 38.63], [-2.12, 6.28, 38.63], [-0.02, 6.07, 38.35], [-2.33, 4.18, 38.33], [-0.11, 8.27, 36.62], [-0.13, 4.09, 36.62], [1.86, 2.45, 36.62], [-1.77, 1.82, 36.62], [-2.32, 4.17, 34.91], [-0.03, 6.07, 34.9], [2.07, 2.07, 34.62], [2.08, 6.26, 34.63], [2.27, 4.17, 34.32], [-0.02, 2.27, 34.33], [0.06, 0.07, 32.55], [0.08, 4.25, 32.55], [-1.91, 5.92, 32.61], [1.73, 6.5, 32.61], [-0.04, 2.19, 30.88], [2.2, 4.15, 30.88], [2.08, 6.31, 30.65], [-2.09, 6.28, 30.65], [-0.04, 6.03, 30.47], [-2.36, 4.16, 30.46]], "relaxed_positions_A": [[-2.1, 6.31, 7.36], [0.01, 0.01, 7.41], [-4.2, 4.2, 10.18], [-2.1, 6.3, 10.14], [2.1, 2.1, 13.29], [0.0, 0.0, 13.29], [0.0, 0.0, 16.26], [2.1, 2.1, 16.26], [2.1, 2.1, 19.24], [0.0, 0.0, 19.24], [0.0, 0.0, 22.21], [-2.1, 6.3, 22.21], [2.1, 2.12, 25.15], [-4.17, 4.17, 25.28], [-4.05, 4.16, 28.3], [2.01, 2.11, 28.01], [-2.1, 2.1, 7.36], [0.01, 4.21, 7.41], [0.0, 4.2, 10.18], [-2.1, 2.1, 10.14], [-2.1, 2.1, 13.29], [0.0, 4.2, 13.29], [0.0, 4.2, 16.26], [-2.1, 2.1, 16.26], [2.1, 6.3, 19.24], [0.0, 4.2, 19.24], [0.0, 4.2, 22.21], [-2.1, 2.1, 22.21], [-2.08, 2.1, 25.15], [-0.03, 4.23, 25.28], [-0.04, 4.35, 28.32], [2.12, 6.2, 28.01], [-3.93, 4.25, 48.45], [0.05, 4.48, 48.45], [-1.97, 5.83, 48.64], [1.62, 6.44, 48.64], [-0.02, 2.37, 46.95], [2.37, 4.18, 46.95], [-2.08, 2.09, 46.7], [2.09, 2.12, 46.7], [-0.03, 6.01, 46.38], [-2.4, 4.17, 46.38], [-0.12, 8.26, 44.62], [-0.14, 4.09, 44.62], [1.84, 2.45, 44.65], [-1.76, 1.82, 44.65], [-2.33, 4.17, 42.94], [-0.03, 6.06, 42.92], [-2.13, 6.28, 42.65], [2.07, 6.28, 42.65], [2.28, 4.17, 42.35], [-0.02, 2.28, 42.37], [0.06, 0.08, 40.64], [0.08, 4.26, 40.64], [-1.91, 5.9, 40.64], [1.72, 6.53, 40.64], [-0.03, 2.28, 38.91], [2.28, 4.18, 38.93], [2.07, 6.28, 38.63], [-2.13, 6.28, 38.63], [-0.03, 6.07, 38.36], [-2.33, 4.17, 38.34], [-0.11, 8.26, 36.63], [-0.14, 4.09, 36.63], [1.85, 2.45, 36.63], [-1.77, 1.82, 36.62], [-2.31, 4.17, 34.92], [-0.03, 6.09, 34.91], [2.07, 2.07, 34.63], [2.07, 6.26, 34.63], [2.26, 4.17, 34.32], [-0.03, 2.25, 34.34], [0.05, 0.07, 32.55], [0.08, 4.25, 32.56], [-1.91, 5.93, 32.62], [1.74, 6.5, 32.61], [-0.05, 2.19, 30.89], [2.2, 4.15, 30.89], [2.08, 6.31, 30.66], [-2.1, 6.28, 30.66], [-0.04, 6.03, 30.48], [-2.36, 4.15, 30.47]], "largest_force_eV_per_A": 0.079}, "notes_on_the_results": {"warnings": ["Spin–orbit coupling may close or invert PbS's gap, so its edges may be out by a few tenths of an eV.", "In the slab of SrHfO₃, the elements' potentials have shifted from the bulk's by amounts that differ by 0.30 eV, and their mean places its edges.", "The comparison with measurements had no search of the whole zone, and took every spin–orbit shift from r²SCAN, so it doesn't test how the edges of PbS are found here."]}, "run_times": ["structure search with the learned potential PET-MAD and D3 (82 atoms): 170 s on 16 vCPUs (AMD EPYC).", "r²SCAN+rVV10 potentials and edges of a bulk crystal in our DFT code, 2 runs (2 to 20 atoms): 5 to 13 s each on 16 vCPUs (AMD EPYC).", "HSE06 band edges of a bulk crystal in our DFT code (2 atoms): 8 s on 16 vCPUs (AMD EPYC).", "HSE06 band edges of a bulk crystal in our DFT code (20 atoms): 32 s on 60 vCPUs (AMD EPYC).", "r²SCAN+rVV10 relaxation of a slab in our DFT code, 5 runs (32 to 82 atoms): 35 to 315 s each on 16 vCPUs (AMD EPYC).", "r²SCAN+rVV10 single point of a slab in our DFT code, 5 runs (32 to 82 atoms): 26 to 162 s each on 16 vCPUs (AMD EPYC).", "HSE06 band edges of PbS, at listed points and over the zone, in our DFT code (2 atoms): 9 s on 16 vCPUs (AMD EPYC).", "HSE06 band edges of PbS over the zone, without and with spin–orbit coupling, each started from r²SCAN, in our DFT code (2 atoms): 54 s on 16 vCPUs (Intel Xeon).", "HSE06 band edges of SrHfO₃, at listed points and over the zone, in our DFT code (20 atoms): 21 s on 16 vCPUs (AMD EPYC)."]}